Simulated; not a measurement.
{"material": "P4/mmm TiAl(110) on I-42d CuPN₂(101)", "family": "metals on semiconductors and insulators", "design": {"substrate": "CuPN2", "film": "TiAl", "fit": 1}, "method": "One abrupt interface between two stoichiometric slabs in vacuum, at 0 K, with the film strained to the substrate. Indices are on the axes of each space group's standard setting. Each crystal was relaxed beforehand in r²SCAN+rVV10 in VASP. The learned potential PET-MAD ranked its faces and endings, and with D3 chose the arrangement, and but for magnetic metals and some other magnets set the film's thinning and inner displacements and each slab's far face, which DFT holds as they are. r²SCAN+rVV10 in our DFT code (PAW, 480 eV, dipole correction) relaxed up to 6 Å on each side of the interface, and the same atoms of each slab alone, for up to three pairs of endings. The values are those of the pair with the highest work of separation less the cost of its two cuts, which is the potential's less what the bare slabs gain in DFT. Band edges are those of the unstrained bulk crystals in HSE06, plus any spin–orbit shift from r²SCAN in VASP, lined up by the atoms' potentials in each slab's middle, and followed to the interface along any field there.", "check_against_measurements": {"summary": "The barriers were compared with published measurements on 249 pairs, whatever face was measured and with a pair's two barriers related by its measured gap, and were 0.45 eV off for electrons and 0.53 for holes (root mean square), with the largest misses on wide gaps. Their differences between two substrates under one metal beat predicting none, though for electrons only narrowly without the gaps of over 5 eV, but those between two metals on one substrate didn't: they were 0.44 eV off against 0.38, though 70% of those measured at 0.2 eV or more had the right sign. The works were compared with those of 62 pairs, mostly from liquid drops on ceramics or glass and then raised by 28% (the median by which the solid metals' calculated surface energies exceed their liquids' measured surface tensions), and were 0.76 J/m² too high on average, most of all on nitrides, SiC and diamond, and their differences were worse than predicting none (1.04 against 0.54 J/m²). The dipole is unchecked. Where two metals' barriers were calculated to differ by 0.65 eV or more, the measured difference was typically a third of that, so a ranking of metals is the calculation's, and may not hold in real contacts. The 25 electron barriers that were calculated at 0.6 eV or less, with 1.5 eV or more for holes, were 0.5 eV too low on average. About a fifth of the library was added after this comparison: most of its magnets, ordered alloys and semimetals, every crystal of over 24 atoms, and those with Pr, Nd or a noble gas. Eleven electron barriers with those metals, seven of them Cr's, were then 0.77 eV off, or 0.43 without Cr on BN, which was 2.2 eV too low. Three more were stopped unfinished.", "properties": {"electron barrier": {"bar": "missed, with an error in a change of substrate of 0.63 eV, against a bar of 0.40 and 1.31 for predicting no change", "least_change_taken_as_resolved": "0.65 eV"}, "hole barrier": {"bar": "missed, with an error in a change of substrate of 0.80 eV, against a bar of 0.40 and 1.71 for predicting no change", "least_change_taken_as_resolved": "0.8 eV"}}, "failed": {"a barrier's change between two metals on one substrate": "an error of 0.44 eV, against a bar of 0.40 and 0.38 for predicting no change", "work of separation": "an error in a change of 1.04 J/m², against a bar of 0.45 and 0.54 for predicting no change"}}, "known_limit": "Against measurements of liquid metals on crystals with a gap, this method's works of separation did worse than predicting no change. They are those of ideal, clean faces, and can be many times the measured ones, above all on diamond, SiC and nitrides. Our DFT code often warns that a k-mesh, which is shifted off Γ, lacks the crystal's symmetry. For 107 bulk crystals with that warning, the HSE06 gaps were within 0.1 eV of VASP's. Its effect on the slabs is untested.", "warnings": ["Nothing tests how far the two crystals would react in time, or whether this interface could be grown. Other faces, endings or oxygen contents can give very different values."], "caution": "Some of these results are doubtful; see the notes after them.", "substrate": {"formula": "CuPN2", "space_group": "I-42d", "lattice_lengths_A": [4.45, 4.45, 7.667], "face": "(101)", "cells_in_the_ending": 2, "outer_planes_before_relaxing": "Cu, N at 0.5 Å, Cu at 1.0 Å, P₂N₂ at 1.8 Å", "on_the_relaxed_bare_face": "each element's outermost atom lies at a depth of 0.0 Å for Cu, 0.2 Å for N and 1.5 Å for P", "hse06_gap_eV": 3.29, "r2scan_rvv10_gap_without_spin_orbit_coupling_eV": 2.12, "spin_orbit_coupling_included": true, "bare_ionisation_energy_eV": 6.32, "bare_electron_affinity_eV": 3.03}, "film": {"formula": "TiAl", "space_group": "P4/mmm", "lattice_lengths_A": [2.806, 2.806, 4.061], "face": "(110)", "cells_in_the_ending": 1, "outer_planes_before_relaxing": "TiAl, TiAl at 2.0 Å", "on_the_relaxed_bare_face": "each element's outermost atom lies at a depth of 0.0 Å for Al and 0.0 Å for Ti", "note": "The lattice lengths are the unstrained crystal's, and the bare levels the strained film's.", "bare_work_function_eV": 4.22}, "fit": "5 cells of TiAl(110) on 4 of CuPN₂(101), with [2-21] along [10-1], in 78.9 Å² and 220 atoms; the film is strained by +0.0% and −2.1% in the plane and +1.2% along its normal", "values": {"electron_barrier_eV": 1.66, "hole_barrier_eV": 1.62, "work_of_separation_J_per_m2": 3.42, "shortest_distance_across_A": 1.91, "interface_dipole_eV": -0.48}, "standard_errors": {}, "definitions": {"electron_barrier_eV": "The substrate's conduction edge less the Fermi level.", "hole_barrier_eV": "The Fermi level less the substrate's valence edge.", "work_of_separation_J_per_m2": "The energy to part the interface into two relaxed slabs, with the film still strained.", "shortest_distance_across_A": "The shortest distance between an atom of the substrate and one of the film.", "interface_dipole_eV": "How far joining raises the film's levels against the substrate's, from where a common vacuum level puts them."}, "search": ["the learned potential PET-MAD, with D3's dispersion, relaxed 32 placings, and has a work of separation of 3.58 J/m² for this one", "CuPN₂(101) is made neutral by a partly filled outer plane, and ends, before relaxing and in 2 cells of its face, in Cu, N at 0.5 Å, Cu at 1.0 Å, P₂N₂ at 1.8 Å", "TiAl ends, before relaxing and in one cell of its face, in TiAl, TiAl at 2.0 Å", "TiAl's (110) is (100) on the fcc-like axes that are often used for it"], "other_endings": [], "bonding": "shortest distance across 1.91 Å (Al–N, the film's atom first); contacts within 1.17 times their covalent radii and 0.7 Å of both atoms' shortest: Al–N 2.5 per nm² at 1.91–1.94 Å, Ti–N 6.3 per nm² at 2.03–2.40 Å, Al–Cu 7.6 per nm² at 2.28–2.83 Å, Ti–Cu 6.3 per nm² at 2.51–2.78 Å, Ti–P 2.5 per nm² at 2.52–2.93 Å", "structure": {"cell_A": [[0.0, 8.865, 0.0], [-8.9, 0.0, 0.0], [0.0, 0.0, 44.8]], "symbols": "Cu N Cu N N P P N N P P N N Cu Cu N N Cu Cu N N P P N N P P N N Cu Cu N N Cu Cu N N P P N N P P N N Cu Cu N N Cu Cu N N P P N N P P N N Cu Cu N N Cu Cu N N P P N N P P N N Cu N Cu Cu N Cu N N P P N N P P N N Cu Cu N N Cu Cu N N P P N N P P N N Cu Cu N N Cu Cu N N P P N N P P N N Cu Cu N N Cu Cu N N P P N N P P N N Cu Cu N N Cu Cu N N P P N N P P N N Cu N Cu Ti Al Ti Al Ti Al Ti Al Ti Al Ti Al Ti Al Ti Al Ti Al Ti Al Ti Al Ti Al Ti Al Ti Al Ti Al Ti Al Ti Al Ti Al Ti Al Ti Al Ti Al Ti Al Ti Al Ti Al Ti Al Ti Al Ti Al Ti Al Ti Al Ti Al", "substrate_atoms": 160, "positions_from_the_learned_potential_A": [[-4.44, 6.99, 7.11], [-2.9, 8.02, 7.22], [-4.23, 0.45, 7.93], [-1.14, 6.46, 8.56], [-3.33, 2.1, 8.53], [-2.24, 7.7, 8.63], [-4.48, 3.33, 8.54], [-3.7, 4.66, 9.22], [-1.44, 0.25, 9.17], [-4.44, 6.03, 9.64], [-2.21, 1.66, 9.61], [-3.32, 7.24, 9.88], [-1.09, 2.83, 9.88], [-4.44, 8.81, 10.57], [-2.22, 4.38, 10.51], [-0.77, 5.77, 11.1], [-2.98, 1.33, 11.08], [-2.23, 7.14, 11.56], [-4.47, 2.68, 11.55], [-1.11, 8.71, 12.36], [-3.34, 4.27, 12.36], [-2.23, 1.05, 12.5], [-4.45, 5.48, 12.51], [-3.71, 6.87, 13.0], [-1.49, 2.43, 13.0], [-4.45, 8.25, 13.48], [-2.22, 3.82, 13.48], [-3.34, 0.59, 13.64], [-1.11, 5.02, 13.64], [-4.45, 2.16, 14.45], [-2.22, 6.6, 14.45], [-0.74, 7.98, 14.93], [-2.96, 3.55, 14.93], [-2.22, 0.51, 15.41], [-4.45, 4.94, 15.41], [-1.11, 2.08, 16.22], [-3.34, 6.51, 16.22], [-2.22, 3.28, 16.37], [-4.45, 7.71, 16.37], [-3.71, 0.24, 16.85], [-1.49, 4.67, 16.85], [-4.45, 1.62, 17.33], [-2.22, 6.06, 17.33], [-3.34, 2.82, 17.49], [-1.11, 7.25, 17.49], [-4.45, 4.4, 18.3], [-2.22, 8.83, 18.3], [-0.74, 1.35, 18.78], [-2.96, 5.78, 18.78], [-2.22, 2.74, 19.26], [-4.45, 7.17, 19.26], [-1.11, 4.32, 20.06], [-3.34, 8.75, 20.06], [-2.22, 5.51, 20.22], [-4.45, 1.08, 20.22], [-3.71, 2.47, 20.7], [-1.49, 6.9, 20.7], [-4.46, 3.85, 21.2], [-2.22, 8.29, 21.18], [-3.34, 5.05, 21.35], [-1.12, 0.63, 21.34], [-4.42, 6.63, 22.1], [-2.24, 2.21, 22.16], [-0.74, 3.6, 22.61], [-2.96, 8.02, 22.62], [-2.28, 4.94, 23.14], [-4.46, 0.54, 23.16], [-1.07, 6.51, 23.8], [-3.34, 2.08, 23.9], [-2.18, 7.71, 24.04], [-4.48, 3.25, 24.1], [-3.79, 4.67, 24.63], [-1.4, 0.22, 24.54], [-4.54, 6.13, 24.98], [-2.24, 1.6, 25.14], [-3.32, 7.24, 25.14], [-1.13, 2.86, 25.12], [-2.24, 4.39, 25.88], [-0.88, 5.87, 26.37], [-8.88, 8.86, 26.03], [-8.89, 6.99, 7.11], [-7.35, 8.02, 7.22], [-8.68, 0.45, 7.93], [-5.59, 6.46, 8.56], [-7.78, 2.1, 8.53], [-6.69, 7.7, 8.63], [-0.03, 3.33, 8.54], [-8.15, 4.66, 9.22], [-5.89, 0.25, 9.17], [-8.89, 6.03, 9.64], [-6.66, 1.66, 9.61], [-7.77, 7.24, 9.88], [-5.54, 2.83, 9.88], [-8.89, 8.81, 10.57], [-6.67, 4.38, 10.51], [-5.22, 5.77, 11.1], [-7.43, 1.33, 11.08], [-6.68, 7.14, 11.56], [-0.02, 2.68, 11.55], [-5.56, 8.71, 12.36], [-7.79, 4.27, 12.36], [-6.68, 1.05, 12.5], [-0.0, 5.48, 12.51], [-8.16, 6.87, 13.0], [-5.94, 2.43, 13.0], [-8.9, 8.25, 13.48], [-6.68, 3.82, 13.48], [-7.79, 0.59, 13.64], [-5.56, 5.02, 13.64], [-8.9, 2.16, 14.45], [-6.68, 6.6, 14.45], [-5.19, 7.98, 14.93], [-7.41, 3.55, 14.93], [-6.68, 0.51, 15.41], [-8.9, 4.94, 15.41], [-5.56, 2.08, 16.22], [-7.79, 6.51, 16.22], [-6.68, 3.28, 16.37], [-8.9, 7.71, 16.37], [-8.16, 0.24, 16.85], [-5.94, 4.67, 16.85], [-8.9, 1.62, 17.33], [-6.68, 6.06, 17.33], [-7.79, 2.82, 17.49], [-5.56, 7.25, 17.49], [-8.9, 4.4, 18.3], [-6.68, 8.83, 18.3], [-5.19, 1.35, 18.78], [-7.41, 5.78, 18.78], [-6.68, 2.74, 19.26], [-8.9, 7.17, 19.26], [-5.56, 4.32, 20.06], [-7.79, 8.75, 20.06], [-6.68, 5.51, 20.22], [-8.9, 1.08, 20.22], [-8.16, 2.47, 20.7], [-5.94, 6.9, 20.7], [-8.9, 3.86, 21.17], [-6.67, 8.29, 21.17], [-7.78, 5.05, 21.34], [-5.56, 0.62, 21.35], [-8.87, 6.62, 22.09], [-6.67, 2.19, 22.12], [-5.21, 3.57, 22.65], [-7.44, 8.03, 22.6], [-6.71, 4.93, 23.13], [-0.0, 0.54, 23.1], [-5.59, 6.52, 23.78], [-7.76, 2.08, 23.84], [-6.7, 7.71, 24.02], [-0.0, 3.26, 24.04], [-8.14, 4.64, 24.6], [-5.94, 0.19, 24.61], [-0.03, 6.06, 25.0], [-6.81, 1.56, 25.13], [-7.78, 7.26, 25.19], [-5.57, 2.74, 25.25], [-7.04, 3.88, 26.16], [-5.21, 6.28, 26.45], [-4.23, 0.13, 25.8], [-0.78, 2.67, 37.69], [-3.45, 1.79, 37.68], [-8.79, 4.45, 35.69], [-2.56, 3.56, 35.73], [-0.78, 2.67, 33.7], [-1.67, 5.33, 33.7], [-8.78, 4.44, 31.7], [-2.56, 3.57, 31.71], [-0.77, 2.63, 29.7], [-1.68, 5.36, 29.72], [-0.04, 4.51, 27.66], [-2.68, 3.57, 28.02], [-4.34, 4.45, 37.69], [-7.01, 3.56, 37.68], [-3.45, 6.22, 35.69], [-6.12, 5.34, 35.73], [-4.34, 4.45, 33.7], [-5.23, 7.11, 33.7], [-3.43, 6.23, 31.76], [-6.13, 5.34, 31.71], [-4.38, 4.46, 29.8], [-5.21, 7.1, 29.71], [-3.33, 6.42, 27.39], [-6.02, 5.23, 27.82], [-7.9, 6.22, 37.69], [-1.67, 5.33, 37.68], [-7.01, 7.99, 35.69], [-0.78, 7.11, 35.73], [-7.9, 6.22, 33.7], [-8.79, 0.02, 33.7], [-7.01, 7.99, 31.74], [-0.76, 7.1, 31.69], [-7.84, 6.25, 29.65], [-8.76, 0.03, 29.68], [-6.7, 7.81, 27.21], [-0.64, 7.22, 27.78], [-2.56, 7.99, 37.69], [-5.23, 7.11, 37.68], [-1.67, 0.9, 35.69], [-4.34, 0.02, 35.73], [-2.56, 7.99, 33.7], [-3.45, 1.79, 33.7], [-1.67, 0.89, 31.74], [-4.35, 0.01, 31.69], [-2.48, 7.99, 29.71], [-3.49, 1.81, 29.77], [-1.88, 0.95, 27.57], [-4.34, 0.06, 28.08], [-6.12, 0.9, 37.69], [-8.79, 0.01, 37.68], [-5.23, 2.67, 35.69], [-7.9, 1.79, 35.73], [-6.12, 0.9, 33.7], [-7.01, 3.56, 33.7], [-5.25, 2.67, 31.75], [-7.91, 1.78, 31.71], [-6.2, 0.9, 29.71], [-7.01, 3.51, 29.66], [-5.2, 2.55, 27.45], [-7.91, 1.69, 27.59]], "relaxed_positions_A": [[-4.44, 6.99, 7.11], [-2.9, 8.02, 7.22], [-4.23, 0.45, 7.93], [-1.14, 6.46, 8.56], [-3.33, 2.1, 8.53], [-2.24, 7.7, 8.63], [-4.48, 3.33, 8.54], [-3.7, 4.66, 9.22], [-1.44, 0.25, 9.17], [-4.44, 6.03, 9.64], [-2.21, 1.66, 9.61], [-3.32, 7.24, 9.88], [-1.09, 2.83, 9.88], [-4.44, 8.81, 10.57], [-2.22, 4.38, 10.51], [-0.77, 5.77, 11.1], [-2.98, 1.33, 11.08], [-2.23, 7.14, 11.56], [-4.47, 2.68, 11.55], [-1.11, 8.71, 12.36], [-3.34, 4.27, 12.36], [-2.23, 1.05, 12.5], [-4.45, 5.48, 12.51], [-3.71, 6.87, 13.0], [-1.49, 2.43, 13.0], [-4.45, 8.25, 13.48], [-2.22, 3.82, 13.48], [-3.34, 0.59, 13.64], [-1.11, 5.02, 13.64], [-4.45, 2.16, 14.45], [-2.22, 6.6, 14.45], [-0.74, 7.98, 14.93], [-2.96, 3.55, 14.93], [-2.22, 0.51, 15.41], [-4.45, 4.94, 15.41], [-1.11, 2.08, 16.22], [-3.34, 6.51, 16.22], [-2.22, 3.28, 16.37], [-4.45, 7.71, 16.37], [-3.71, 0.24, 16.85], [-1.49, 4.67, 16.85], [-4.45, 1.62, 17.33], [-2.22, 6.06, 17.33], [-3.34, 2.82, 17.49], [-1.11, 7.25, 17.49], [-4.45, 4.4, 18.3], [-2.22, 8.83, 18.3], [-0.74, 1.35, 18.78], [-2.96, 5.78, 18.78], [-2.22, 2.74, 19.26], [-4.45, 7.17, 19.26], [-1.11, 4.32, 20.06], [-3.34, 8.75, 20.06], [-2.22, 5.51, 20.22], [-4.45, 1.08, 20.22], [-3.71, 2.47, 20.7], [-1.49, 6.9, 20.7], [-4.46, 3.85, 21.2], [-2.22, 8.29, 21.18], [-3.33, 5.05, 21.36], [-1.11, 0.63, 21.35], [-4.43, 6.63, 22.12], [-2.25, 2.2, 22.18], [-0.74, 3.6, 22.6], [-2.97, 8.03, 22.63], [-2.28, 4.95, 23.14], [-4.45, 0.57, 23.15], [-1.08, 6.52, 23.83], [-3.31, 2.11, 23.96], [-2.2, 7.72, 24.05], [-4.44, 3.29, 24.13], [-3.78, 4.72, 24.65], [-1.42, 0.23, 24.54], [-4.53, 6.17, 25.03], [-2.18, 1.64, 25.19], [-3.32, 7.29, 25.16], [-1.09, 2.9, 25.13], [-2.22, 4.44, 25.96], [-0.79, 5.84, 26.39], [-8.95, 8.82, 26.02], [-8.89, 6.99, 7.11], [-7.35, 8.02, 7.22], [-8.68, 0.45, 7.93], [-5.59, 6.46, 8.56], [-7.78, 2.1, 8.53], [-6.69, 7.7, 8.63], [-0.03, 3.33, 8.54], [-8.15, 4.66, 9.22], [-5.89, 0.25, 9.17], [-8.89, 6.03, 9.64], [-6.66, 1.66, 9.61], [-7.77, 7.24, 9.88], [-5.54, 2.83, 9.88], [-8.89, 8.81, 10.57], [-6.67, 4.38, 10.51], [-5.22, 5.77, 11.1], [-7.43, 1.33, 11.08], [-6.68, 7.14, 11.56], [-0.02, 2.68, 11.55], [-5.56, 8.71, 12.36], [-7.79, 4.27, 12.36], [-6.68, 1.05, 12.5], [-0.0, 5.48, 12.51], [-8.16, 6.87, 13.0], [-5.94, 2.43, 13.0], [-8.9, 8.25, 13.48], [-6.68, 3.82, 13.48], [-7.79, 0.59, 13.64], [-5.56, 5.02, 13.64], [-8.9, 2.16, 14.45], [-6.68, 6.6, 14.45], [-5.19, 7.98, 14.93], [-7.41, 3.55, 14.93], [-6.68, 0.51, 15.41], [-8.9, 4.94, 15.41], [-5.56, 2.08, 16.22], [-7.79, 6.51, 16.22], [-6.68, 3.28, 16.37], [-8.9, 7.71, 16.37], [-8.16, 0.24, 16.85], [-5.94, 4.67, 16.85], [-8.9, 1.62, 17.33], [-6.68, 6.06, 17.33], [-7.79, 2.82, 17.49], [-5.56, 7.25, 17.49], [-8.9, 4.4, 18.3], [-6.68, 8.83, 18.3], [-5.19, 1.35, 18.78], [-7.41, 5.78, 18.78], [-6.68, 2.74, 19.26], [-8.9, 7.17, 19.26], [-5.56, 4.32, 20.06], [-7.79, 8.75, 20.06], [-6.68, 5.51, 20.22], [-8.9, 1.08, 20.22], [-8.16, 2.47, 20.7], [-5.94, 6.9, 20.7], [-8.9, 3.86, 21.17], [-6.67, 8.29, 21.18], [-7.78, 5.06, 21.34], [-5.55, 0.62, 21.36], [-8.88, 6.62, 22.11], [-6.66, 2.19, 22.14], [-5.18, 3.58, 22.67], [-7.43, 8.03, 22.62], [-6.69, 4.94, 23.11], [-0.01, 0.56, 23.11], [-5.58, 6.54, 23.83], [-7.76, 2.1, 23.85], [-6.69, 7.74, 24.05], [0.0, 3.29, 24.03], [-8.12, 4.67, 24.56], [-5.94, 0.23, 24.6], [-0.01, 6.07, 25.0], [-6.77, 1.62, 25.14], [-7.78, 7.28, 25.21], [-5.54, 2.78, 25.27], [-7.06, 3.89, 26.14], [-5.22, 6.26, 26.5], [-4.26, 0.16, 25.84], [-0.82, 2.64, 37.77], [-3.49, 1.75, 37.76], [-8.82, 4.41, 35.77], [-2.59, 3.53, 35.81], [-0.81, 2.64, 33.78], [-1.7, 5.3, 33.78], [-8.81, 4.4, 31.79], [-2.59, 3.52, 31.77], [-0.79, 2.56, 29.76], [-1.7, 5.29, 29.79], [-0.05, 4.46, 27.69], [-2.72, 3.5, 28.04], [-4.38, 4.41, 37.77], [-7.05, 3.52, 37.76], [-3.48, 6.18, 35.77], [-6.15, 5.3, 35.81], [-4.37, 4.41, 33.78], [-5.26, 7.07, 33.78], [-3.47, 6.19, 31.81], [-6.17, 5.3, 31.77], [-4.44, 4.44, 29.84], [-5.26, 7.07, 29.79], [-3.47, 6.25, 27.65], [-6.07, 5.22, 27.84], [-7.94, 6.18, 37.77], [-1.71, 5.3, 37.76], [-7.04, 7.96, 35.77], [-0.81, 7.07, 35.81], [-7.93, 6.18, 33.78], [-8.82, -0.02, 33.78], [-7.05, 7.96, 31.81], [-0.79, 7.07, 31.76], [-7.88, 6.2, 29.69], [-8.79, -0.04, 29.72], [-6.87, 7.8, 27.32], [-0.73, 7.17, 27.8], [-2.6, 7.95, 37.77], [-5.27, 7.07, 37.76], [-1.7, 0.86, 35.77], [-4.37, -0.02, 35.81], [-2.59, 7.96, 33.78], [-3.48, 1.75, 33.78], [-1.69, 0.85, 31.81], [-4.38, -0.02, 31.74], [-2.51, 7.95, 29.77], [-3.53, 1.77, 29.82], [-1.96, 0.91, 27.59], [-4.4, 0.02, 28.11], [-6.16, 0.86, 37.77], [-8.83, -0.02, 37.76], [-5.26, 2.64, 35.77], [-7.93, 1.75, 35.81], [-6.15, 0.86, 33.78], [-7.04, 3.52, 33.78], [-5.31, 2.64, 31.82], [-7.94, 1.75, 31.76], [-6.26, 0.88, 29.74], [-7.05, 3.49, 29.73], [-5.26, 2.5, 27.49], [-7.97, 1.65, 27.62]], "largest_force_eV_per_A": 0.051}, "notes_on_the_results": {"warnings": ["The slab of CuPN₂ carries a field, by which its levels are put 0.32 eV lower at the interface than in its middle. The values are less sure for that.", "Alone, the slab of CuPN₂ has states deep in its gap, as a face that isn't fully reconstructed does. Its bare levels, the dipole and the work may therefore be far from a real surface's, and so may the line-up where the crystals hardly bond.", "The joined cell has rearranged, moving an atom of Cu in CuPN₂ by 3.2 Å, and another search could end elsewhere."]}, "run_times": ["structure search with the learned potential PET-MAD and D3 (220 atoms): 842 s on 16 vCPUs (AMD EPYC).", "r²SCAN+rVV10 potentials and edges of a bulk crystal in our DFT code (8 atoms): 6 s on 16 vCPUs (AMD EPYC).", "HSE06 band edges of a bulk crystal in our DFT code (8 atoms): 8 s on 16 vCPUs (AMD EPYC).", "r²SCAN+rVV10 relaxation of a slab in our DFT code, 3 runs (60 to 220 atoms): 74 to 608 s each on 16 vCPUs (Intel Xeon).", "r²SCAN+rVV10 single point of a slab in our DFT code, 3 runs (60 to 220 atoms): 43 to 552 s each on 16 vCPUs (AMD EPYC, Intel Xeon)."]}